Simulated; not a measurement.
{"formula": "Y2RuAg2", "space_group": "I4/mmm", "property": "plasma frequency and Fermi velocity", "method": {"name": "r²SCAN", "program": "The DFT code and BoltzTraP2 26.3.1", "known_error": "In our tests on 28 metals, its plasma frequencies missed the measured ones by 13% in the median and were mostly too high, most of all in the magnets Fe and FeSn, at 1.7 and 2.6 times the measured."}, "notes": ["BoltzTraP2 interpolated the bands from 198 irreducible k-points. The sums over the Fermi surface are at 300 K, without spin–orbit coupling. The plasma frequency is Drude's, unscreened. All electrons are taken to have one mean free path λ, which isn't calculated. Correlations that make electrons heavier are left out."], "values": {"plasma_frequency_eV": 3.65, "rms_fermi_velocity_1e5_m_per_s": 5.19, "resistivity_times_mean_free_path_1e-16_ohm_m2": 20.8, "lowest_plasma_frequency_eV": 3.34, "highest_plasma_frequency_eV": 4.2, "resistivity_times_mean_free_path_along_best_axis_1e-16_ohm_m2": 19.3, "resistivity_times_mean_free_path_along_worst_axis_1e-16_ohm_m2": 21.6}, "structure": {"cell": {"a": 3.513, "c": 16.689}, "sites": [["Y", "4e", 0, 0, 0.4025], ["Ru", "2a", 0, 0, 0], ["Ag", "4e", 0, 0, 0.2082]], "relaxed_in": "r²SCAN", "starting_structure": "a guess, made by putting other elements into another crystal's structure, and relaxing or resizing it with learned potentials"}, "ground_state": {"method": "r²SCAN", "program": "dft", "energy_above_hull_meV_per_atom": 0, "magnetic_order": "none"}, "notes_on_the_results": {"notes": ["The plasma frequency is 3.34 eV in the ab plane and 4.20 along c, with a root mean square of 3.65. On their own k-mesh, these sums have 0.39 states per eV and atom at the Fermi level.", "The resistivity times λ is 21.6 × 10⁻¹⁶ Ω m² in the ab plane and 19.3 along c, with a harmonic mean of 20.8."]}, "run_times": {"this_property": ["r²SCAN single point with band energies, 3 runs (5 atoms, 512 k-points): from 12 s (bands at 87 k-points) to 23 s (bands at 320 k-points) on 4 vCPUs (AMD EPYC), summing to 52 s.", "BoltzTraP2, band interpolation and Boltzmann transport, 2 runs (5 atoms, 4 bands): 5 s (198 irreducible k-points) and 6 s (87 irreducible k-points) on 4 vCPUs (AMD EPYC).", "Together these used 4.2 vCPU-minutes."]}}